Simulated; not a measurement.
{"material": "Pnma SrSnO₃(010) on I4/m Ba₂CaWO₆(001)", "family": "junctions of semiconductors and insulators", "design": {"substrate": "Ba2CaWO6", "film": "SrSnO3", "fit": 1}, "method": "One abrupt interface between two stoichiometric slabs in vacuum, at 0 K, with the film strained to the substrate. Indices are on the axes of each space group's standard setting. Each crystal was relaxed beforehand in r²SCAN+rVV10 in VASP. The learned potential PET-MAD ranked its faces and endings, and with D3 chose the arrangement, and but for magnetic metals and some other magnets set the film's thinning and inner displacements and each slab's far face, which DFT holds as they are. r²SCAN+rVV10 in our DFT code (PAW, 480 eV, dipole correction) relaxed up to 6 Å on each side of the interface, and the same atoms of each slab alone, for up to three pairs of endings. The values are those of the pair with the highest work of separation less the cost of its two cuts, which is the potential's less what the bare slabs gain in DFT. Band edges are those of the unstrained bulk crystals in HSE06, plus any spin–orbit shift from r²SCAN in VASP, lined up by the atoms' potentials in each slab's middle, and followed to the interface along any field there.", "check_against_measurements": {"summary": "The valence offsets were compared with published measurements on 103 pairs, whatever face was measured, and the conduction offsets on 40, many of them derived from measured gaps. They were 0.91 and 0.93 eV off (root mean square). Half of the valence offsets were within 0.38 eV, but 19 missed by over 1 eV, and the worst by 3.9 eV. Sorted afterwards, those with a face that is said to be made neutral by a partly filled plane, or with a warning of a field, did no better than predicting no change, and those with a gap of over 6 eV were about 1.2 eV off. The work and the dipole are unchecked. About a fifth of the library was added after this comparison: most of its magnets, ordered alloys and semimetals, every crystal of over 24 atoms, and those with Pr, Nd or a noble gas.", "properties": {"valence offset": {"bar": "missed, with a mean error in a change of 0.92 eV, against a bar of 0.35 and 1.76 for predicting no change", "least_change_taken_as_resolved": "0.95 eV"}, "conduction offset": {"bar": "missed, with a mean error in a change of 0.70 eV, against a bar of 0.35 and 1.42 for predicting no change", "least_change_taken_as_resolved": "0.95 eV"}}}, "known_limit": "Our DFT code often warns that a k-mesh, which is shifted off Γ, lacks the crystal's symmetry. For 107 bulk crystals with that warning, the HSE06 gaps were within 0.1 eV of VASP's. Its effect on the slabs is untested.", "warnings": ["Nothing tests how far the two crystals would react in time, or whether this interface could be grown. Other faces, endings or oxygen contents can give very different values."], "caution": "Some of these results are doubtful; see the notes after them.", "substrate": {"formula": "Ba2CaWO6", "space_group": "I4/m", "lattice_lengths_A": [5.925, 5.925, 8.382], "face": "(001)", "cells_in_the_ending": 1, "outer_planes_before_relaxing": "Ba₂O, O at 0.3 Å, CaWO₄ at 2.3 Å", "on_the_relaxed_bare_face": "each element's outermost atom lies at a depth of 0.0 Å for O, 0.3 Å for Ba, 2.2 Å for Ca and 2.3 Å for W", "hse06_gap_eV": 4.25, "r2scan_rvv10_gap_without_spin_orbit_coupling_eV": 3.27, "spin_orbit_coupling_included": true, "bare_ionisation_energy_eV": 5.27, "bare_electron_affinity_eV": 1.02}, "film": {"formula": "SrSnO3", "space_group": "Pnma", "lattice_lengths_A": [5.719, 8.081, 5.718], "face": "(010)", "cells_in_the_ending": 1, "outer_planes_before_relaxing": "Sn₂O₂, O₂ at 0.6 Å, Sr₂O₂ at 2.3 Å", "on_the_relaxed_bare_face": "each element's outermost atom lies at a depth of 0.0 Å for O, 0.2 Å for Sn and 2.0 Å for Sr", "note": "The lattice lengths are the unstrained crystal's, and the bare levels the strained film's.", "hse06_gap_eV": 3.57, "r2scan_rvv10_gap_without_spin_orbit_coupling_eV": 2.65, "spin_orbit_coupling_included": true, "bare_ionisation_energy_eV": 7.12, "bare_electron_affinity_eV": 3.55}, "fit": "1 cell of SrSnO₃(010) on 1 of Ba₂CaWO₆(001), with [100] along [100], in 35.1 Å² and 100 atoms; the film is strained by +3.6% and +3.6% in the plane and −2.1% along its normal", "values": {"valence_offset_eV": -0.05, "conduction_offset_eV": -0.72, "work_of_separation_J_per_m2": 3.07, "shortest_distance_across_A": 1.97, "interface_dipole_eV": 1.8, "alignment": "between types I and II, as the two valence edges are nearly level"}, "standard_errors": {}, "definitions": {"valence_offset_eV": "The film's valence edge less the substrate's.", "conduction_offset_eV": "The film's conduction edge less the substrate's.", "work_of_separation_J_per_m2": "The energy to part the interface into two relaxed slabs, with the film still strained.", "shortest_distance_across_A": "The shortest distance between an atom of the substrate and one of the film.", "interface_dipole_eV": "How far joining raises the film's levels against the substrate's, from where a common vacuum level puts them."}, "search": ["the learned potential PET-MAD, with D3's dispersion, relaxed 64 placings of 4 pairs of endings, and has a work of separation of 3.09 J/m² for this one", "Ba₂CaWO₆ ends, before relaxing and in one cell of its face, in Ba₂O, O at 0.3 Å, CaWO₄ at 2.3 Å", "SrSnO₃ ends, before relaxing and in one cell of its face, in Sn₂O₂, O₂ at 0.6 Å, Sr₂O₂ at 2.3 Å"], "other_endings": ["in the same DFT with Ba₂CaWO₆ ending in CaWO₄, Ba₂O at 2.0 Å, O at 2.3 Å and SrSnO₃ ending in Sr₂O₂, Sn₂O₂ at 1.9 Å, O₂ at 2.3 Å, which ranks 0.87 J/m² behind: valence offset −0.05 eV, conduction offset −0.72 eV, dipole −0.73 eV and work of separation 2.19 J/m², with a bare ionisation energy of 6.34 eV for Ba₂CaWO₆, a bare ionisation energy of 5.66 eV for SrSnO₃ and O–W nearest across (its joined cell's furthest atom, of O, moved 0.37 Å; less sure, for states deep in a bare slab's gap)", "in the same DFT with Ba₂CaWO₆ ending in CaWO₄, Ba₂O at 2.0 Å, O at 2.3 Å, which ranks 1.01 J/m² behind: valence offset −0.06 eV, conduction offset −0.73 eV, dipole +0.72 eV and work of separation 2.05 J/m², with a bare ionisation energy of 6.34 eV for Ba₂CaWO₆ and O–W nearest across (its joined cell's furthest atom, of O, moved 0.57 Å; less sure, for a field in a slab and states deep in a bare slab's gap)"], "bonding": "shortest distance across 1.97 Å (Sn–O, the film's atom first); contacts within 1.17 times their covalent radii and 0.7 Å of both atoms' shortest: Sn–O 5.7 per nm² at 1.97–2.14 Å, O–Ba 22.8 per nm² at 2.72–3.17 Å", "structure": {"cell_A": [[5.925, 0.0, 0.0], [0.0, 5.925, 0.0], [0.0, 0.0, 51.84]], "symbols": "Ca W O O O O O Ba Ba O Ca W O O O O O Ba Ba O Ca W O O O O O Ba Ba O Ca W O O O O O Ba Ba O Ca W O O O O O Ba Ba O Sr Sr O O O O Sn Sn O O Sr Sr O O O O Sn Sn O O Sr Sr O O O O Sn Sn O O Sr Sr O O O O Sn Sn O O Sr Sr O O O O Sn Sn O O", "substrate_atoms": 50, "positions_from_the_learned_potential_A": [[2.96, 2.96, 6.53], [0.0, 5.92, 6.92], [1.34, 1.31, 6.7], [4.59, 4.62, 6.72], [4.62, 1.34, 6.71], [1.31, 4.58, 6.72], [0.01, 0.01, 8.72], [2.97, 5.92, 8.7], [0.0, 2.96, 8.69], [2.96, 2.95, 8.88], [5.92, 5.92, 10.92], [2.96, 2.96, 10.82], [4.37, 4.27, 10.84], [1.56, 1.65, 10.84], [1.65, 4.37, 10.84], [4.27, 1.55, 10.85], [2.96, 2.96, 12.77], [0.0, 2.96, 12.94], [2.96, 0.0, 12.94], [0.0, 0.0, 13.11], [2.96, 2.96, 15.04], [0.0, 0.0, 15.04], [1.4, 1.32, 15.04], [4.53, 4.61, 15.04], [4.61, 1.4, 15.04], [1.32, 4.53, 15.04], [0.0, 0.0, 16.96], [2.96, 0.0, 17.13], [0.0, 2.96, 17.13], [2.96, 2.96, 17.31], [0.0, 0.0, 19.23], [2.96, 2.96, 19.23], [4.36, 4.28, 19.23], [1.57, 1.64, 19.23], [1.64, 4.36, 19.23], [4.28, 1.57, 19.23], [2.96, 2.98, 21.14], [0.01, 2.97, 21.33], [2.97, 0.0, 21.33], [5.91, 5.82, 21.49], [2.96, 2.96, 23.43], [5.92, 0.01, 23.4], [1.4, 1.28, 23.29], [4.51, 4.64, 23.47], [4.64, 1.41, 23.3], [1.28, 4.52, 23.47], [5.91, 0.15, 25.4], [2.96, 5.92, 25.5], [5.92, 2.96, 25.5], [2.93, 2.72, 25.59], [5.67, 3.07, 45.07], [2.71, 5.76, 45.07], [3.09, 3.32, 45.31], [0.11, 5.51, 45.31], [1.25, 1.66, 43.61], [4.21, 1.25, 43.6], [2.92, 2.92, 43.35], [5.88, 5.91, 43.35], [4.6, 4.23, 43.03], [1.64, 4.6, 43.03], [0.16, 2.96, 41.32], [3.12, 5.87, 41.32], [2.82, 2.48, 41.37], [5.79, 0.42, 41.37], [1.62, 4.58, 39.67], [4.59, 4.25, 39.69], [5.9, 5.9, 39.39], [2.94, 2.93, 39.39], [4.26, 1.29, 39.11], [1.3, 1.62, 39.1], [5.74, 2.91, 37.41], [2.78, 5.92, 37.41], [3.06, 3.37, 37.41], [0.07, 5.46, 37.41], [1.3, 1.62, 35.73], [4.26, 1.29, 35.72], [2.94, 2.93, 35.44], [5.9, 5.9, 35.44], [4.59, 4.25, 35.14], [1.63, 4.58, 35.15], [0.15, 2.96, 33.46], [3.1, 5.87, 33.46], [2.82, 2.5, 33.46], [5.81, 0.42, 33.46], [1.62, 4.57, 31.76], [4.58, 4.26, 31.77], [5.91, 5.9, 31.49], [2.95, 2.93, 31.49], [4.27, 1.3, 31.2], [1.31, 1.62, 31.18], [5.77, 2.93, 29.51], [2.81, 5.91, 29.51], [3.04, 3.35, 29.51], [0.06, 5.48, 29.53], [1.36, 1.52, 27.77], [4.37, 1.38, 27.76], [2.93, 2.95, 27.54], [5.89, 5.9, 27.55], [4.5, 4.38, 27.33], [1.52, 4.52, 27.34]], "relaxed_positions_A": [[2.96, 2.96, 6.53], [0.0, 5.92, 6.92], [1.34, 1.31, 6.7], [4.59, 4.62, 6.72], [4.62, 1.34, 6.71], [1.31, 4.58, 6.72], [0.01, 0.01, 8.72], [2.97, 5.92, 8.7], [0.0, 2.96, 8.69], [2.96, 2.95, 8.88], [5.92, 5.92, 10.92], [2.96, 2.96, 10.82], [4.37, 4.27, 10.84], [1.56, 1.65, 10.84], [1.65, 4.37, 10.84], [4.27, 1.55, 10.85], [2.96, 2.96, 12.77], [0.0, 2.96, 12.94], [2.96, 0.0, 12.94], [0.0, 0.0, 13.11], [2.96, 2.96, 15.04], [0.0, 0.0, 15.04], [1.4, 1.32, 15.04], [4.53, 4.61, 15.04], [4.61, 1.4, 15.04], [1.32, 4.53, 15.04], [0.0, 0.0, 16.96], [2.96, 0.0, 17.13], [0.0, 2.96, 17.13], [2.96, 2.96, 17.31], [0.0, 0.0, 19.23], [2.96, 2.96, 19.23], [4.36, 4.28, 19.23], [1.57, 1.64, 19.23], [1.64, 4.36, 19.23], [4.28, 1.57, 19.23], [2.96, 2.98, 21.14], [0.0, 2.97, 21.32], [2.97, -0.0, 21.32], [5.91, 5.82, 21.5], [2.96, 2.96, 23.43], [5.92, 0.01, 23.39], [1.4, 1.28, 23.31], [4.51, 4.64, 23.48], [4.64, 1.41, 23.31], [1.28, 4.52, 23.49], [5.91, 0.16, 25.41], [2.96, 5.92, 25.49], [5.92, 2.96, 25.49], [2.93, 2.71, 25.59], [5.67, 3.07, 45.06], [2.71, 5.75, 45.06], [3.09, 3.31, 45.3], [0.12, 5.5, 45.3], [1.25, 1.65, 43.6], [4.21, 1.24, 43.58], [2.92, 2.92, 43.34], [5.88, 5.91, 43.34], [4.6, 4.22, 43.01], [1.64, 4.6, 43.02], [0.16, 2.96, 41.31], [3.12, 5.87, 41.31], [2.82, 2.48, 41.35], [5.79, 0.42, 41.36], [1.62, 4.58, 39.66], [4.59, 4.25, 39.68], [5.91, 5.89, 39.38], [2.94, 2.93, 39.38], [4.26, 1.28, 39.1], [1.3, 1.61, 39.08], [5.74, 2.91, 37.4], [2.78, 5.92, 37.4], [3.06, 3.37, 37.4], [0.07, 5.45, 37.4], [1.3, 1.62, 35.72], [4.26, 1.28, 35.71], [2.94, 2.93, 35.42], [5.9, 5.89, 35.42], [4.59, 4.24, 35.13], [1.63, 4.58, 35.14], [0.15, 2.96, 33.45], [3.1, 5.86, 33.45], [2.82, 2.49, 33.45], [5.81, 0.41, 33.45], [1.62, 4.56, 31.76], [4.58, 4.26, 31.77], [5.91, 5.9, 31.48], [2.95, 2.93, 31.48], [4.28, 1.3, 31.19], [1.32, 1.61, 31.18], [5.78, 2.93, 29.5], [2.82, 5.91, 29.49], [3.04, 3.35, 29.5], [0.07, 5.48, 29.52], [1.37, 1.52, 27.77], [4.37, 1.38, 27.76], [2.93, 2.95, 27.54], [5.89, 5.9, 27.54], [4.5, 4.38, 27.33], [1.52, 4.51, 27.34]], "largest_force_eV_per_A": 0.07}, "notes_on_the_results": {"warnings": ["The slab of SrSnO₃ carries a field, by which its levels are put 0.17 eV lower at the interface than in its middle. The values are less sure for that.", "Alone, the slab of SrSnO₃ has states deep in its gap, as a face that isn't fully reconstructed does. Its bare levels, the dipole and the work may therefore be far from a real surface's, and so may the line-up where the crystals hardly bond."]}, "run_times": ["structure search with the learned potential PET-MAD and D3 (100 atoms): 326 s on 16 vCPUs (AMD EPYC).", "r²SCAN+rVV10 potentials and edges of a bulk crystal in our DFT code, 2 runs (10 to 20 atoms): 15 to 16 s each on 16 vCPUs (AMD EPYC, Intel Xeon).", "HSE06 band edges of a bulk crystal in our DFT code (10 atoms): 11 s on 16 vCPUs (AMD EPYC).", "HSE06 band edges of a bulk crystal in our DFT code (20 atoms): 12 s on 60 vCPUs (AMD EPYC).", "r²SCAN+rVV10 relaxation of a slab in our DFT code, 7 runs (50 to 100 atoms): 54 to 762 s each on 16 vCPUs (AMD EPYC, Intel Xeon).", "r²SCAN+rVV10 single point of a slab in our DFT code, 7 runs (50 to 100 atoms): 21 to 168 s each on 16 vCPUs (AMD EPYC, Intel Xeon)."]}